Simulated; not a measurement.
{"reaction": "Ru(Me-amd)2(CO)2 + CH3 → Ru(CH3NC(CH2)NCH3)(Me-amd)(CO)2 + CH4", "what": "Abstraction in the gas: CH3 takes H from C.", "abbreviations": {"Me-amd": "N,N'-dimethylacetamidinate, C4H9N2"}, "about": "One reaction of two uncharged molecules in the gas. The first is a precursor for atomic layer or chemical vapour deposition, a fragment of one or the product of its earlier exchanges, and the other a co-reactant, etchant, by-product or radical that it may meet. Such reactions run where doses overlap, and are only analogues of those on a surface. The reaction was listed by rule, so the same pair may react faster in another way, and its molecules may never have been made. Each is taken as a monomer, though some, such as BH3 and many of Al's, dimerise. Formulas show which atoms are joined, and no multiple bonds.", "method": {"program": "PySCF 2.15.1, in Gaussian basis sets with density fitting. Elements beyond Kr have scalar-relativistic core potentials, and lighter ones no relativity.", "search": "The learned potential OrbMol-v2 searched each molecule's shapes, conformers and spins. It sought the path from random guesses with the bonds half made, and by drawing the free molecules together, and followed each saddle down on both sides. Isomers of one complex are taken to interconvert freely.", "structures": "The lowest few forms of each molecule and the lowest path's saddles were relaxed in ωB97X-D3(BJ), in def2-TZVP with def2-SVP on C and H. So were that path's intermediates, and the reactants' complex and the deepest one where the potential binds them by over 34 kJ/mol, in one whole spin. That functional also gave the harmonic vibrations (by finite differences), the dipoles, the Mayer bond orders and the Hirshfeld charges, whose free atoms are spherical, spin-restricted Hartree–Fock ones.", "energies": "Single points on those structures in def2-TZVPD, with no counterpoise correction. ωB97M-V is the main method, and each molecule has the spin that is lowest in it. Open shells are unrestricted, and so is a singlet saddle, pair's complex or molecule with a partly filled d shell, where ωB97X-D3(BJ) finds that lower. Those states were tested for stability only in that functional, from which the others start. The d⁰ molecules of Cr, Ru and Os were tested too, unless a doubt says otherwise, but are taken as open shells only where all four functionals prefer that by 8 kJ/mol or more, since exact exchange favours it. Other singlet molecules are restricted and untested. r²SCAN has no exact exchange, and usually puts barriers too low. Spin–orbit coupling is left out, but for the levels of free O, OH and halogen atoms, which are from separate first-order PBE0 runs in our DFT code.", "thermal_terms": "Ideal gases at 1 bar, of rigid rotors with unscaled harmonic vibrations, each in one conformer. The entropy of modes under about 100 cm⁻¹ is damped by Grimme's formula. All the methods share these terms.", "rates": "Transition-state theory from the free reactants over each saddle, with Eckart's tunnelling. That is in series with their meeting, as hard spheres 5 Å across, and with the products' parting, by detailed balance with such a meeting (or for a single product, with its falling apart at kT/h). They're forward rates, in the limit of high pressure, with any complex in a steady state. An error of 10 kJ/mol changes one eightfold at 300 °C. The shared entropies' error can be tenfold too, and isn't in the spread."}, "known_errors": ["Against measurements on small molecules, ωB97M-V missed three of our five marks. Its reaction enthalpies are off by 7 kJ/mol on average (8%) in 27 cases with no transition metal, which passed, and by 20 (24%) in 14 with one, which missed. Its 16 rates of abstraction are off threefold on average, which passed. Its 12 other rates are off twentyfold, and their changes between like cases by 106%, which missed. The worst are its only two of transition metals: Ti(NMe2)4 with NH3 is ten million times too slow, for no known reason, and Fe(CO)4 with H2, which changes spin, 20,000 times too fast. Its 20 activation energies are off by 7 kJ/mol (42%), which missed. In that order CCSD(T), which lacks that Ti case, is off by 6%, 16%, elevenfold, eightfold and 21%. Four more cases have no calculated rate. Nearly all the rates are of silanes and germanes, and none is of Mo, W, Ru, Rh or Ir, nor of an exchange between centres, a silylation, an addition to an oxo or a transfer of O.", "In 47 random cases with a rate, most of them small, a separate search from other random starts gave one over ten times higher in 1 (2%), by 300,000 times, and over ten times lower in 2.", "DFT refines only the potential's lowest saddle for a stage, unless that fails. "], "molecules": {"Ru(Me-amd)2(CO)2": {"spin": "singlet", "reacting_bonds": ["C–H 1.10 Å, order 0.95"], "charges_e": ["Ru +0.42", "C -0.10"], "dipole_D": 4.55, "symmetry_number": 2}, "CH3": {"spin": "doublet", "dipole_D": 0.0, "symmetry_number": 6}, "Ru(CH3NC(CH2)NCH3)(Me-amd)(CO)2": {"spin": "doublet", "charges_e": ["Ru +0.42"], "dipole_D": 4.25, "symmetry_number": 1}, "CH4": {"spin": "singlet", "reacting_bonds": ["C–H 1.10 Å, order 1.00"], "dipole_D": 0.0, "symmetry_number": 12}}, "reaction_enthalpy_at_298_K_kJ_mol": {"ωB97M-V": -37.5, "PW6B95-D3(BJ)": -47.5, "PBE0-D3(BJ)": -42.9, "r²SCAN-D4": -48.2, "range": "10.7 kJ/mol, 24% of their mean size", "signs": "agree"}, "of_which_zero_point_kJ_mol": 4.3, "reaction_entropy_at_298_K_J_mol_K": -10.0, "ωB97M-V_reaction_free_energy_at_1_bar_kJ_mol": {"100 °C": -34.2, "200 °C": -33.6, "300 °C": -33.1, "400 °C": -32.7}, "paths": [{"whole_spin": "doublet", "tries": 224, "path": "The lowest found. A lower one may exist.", "stages": [{"saddle_between": "the reactants' complex and the products' complex, by descents on the potential, whose saddle is like this one", "imaginary_mode_cm-1": "1734i", "enthalpy_over_the_free_reactants_at_298_K_kJ_mol": {"ωB97M-V": 42.5, "PW6B95-D3(BJ)": 31.7, "PBE0-D3(BJ)": 26.4, "r²SCAN-D4": 23.5, "range": "19.0 kJ/mol, 61% of their mean size", "signs": "agree"}, "of_which_zero_point_kJ_mol": -2.5, "entropy_at_298_K_J_mol_K": -134.1, "parting": ["C–H 1.30 Å, order 0.55"], "forming": ["C–H 1.39 Å, order 0.50"], "charge_on_the_first_reactants_atoms_e": -0.01, "spin_on_them": 0.47, "structure_Å": "Ru 0.00 0.00 0.00; C -1.70 2.29 1.69; H -1.15 3.07 1.15; H -2.72 2.25 1.27; H -1.78 2.62 2.75; N -0.99 1.05 1.56; C -1.31 -0.08 2.19; C -2.25 -0.19 3.33; H -2.95 0.65 3.42; H -1.51 -0.09 4.39; H -2.74 -1.16 3.43; N -0.65 -1.10 1.65; C -0.80 -2.48 2.03; H -1.69 -2.95 1.57; H 0.08 -3.04 1.69; H -0.87 -2.60 3.12; C -3.22 -0.29 -0.69; H -3.61 0.20 0.23; H -3.92 -0.07 -1.51; H -3.25 -1.38 -0.51; N -1.87 0.11 -0.99; C -1.54 1.24 -1.61; C -2.52 2.15 -2.30; H -3.09 2.73 -1.56; H -2.01 2.85 -2.97; H -3.24 1.56 -2.89; N -0.25 1.47 -1.46; C 0.48 2.63 -1.88; H 0.04 3.10 -2.79; H 0.52 3.40 -1.09; H 1.52 2.35 -2.13; C 1.69 0.33 0.72; O 2.72 0.57 1.16; C 0.67 -1.28 -1.19; O 1.05 -2.09 -1.91; C -0.65 0.02 5.48; H -0.33 -1.01 5.68; H -1.26 0.46 6.28; H 0.15 0.67 5.10"}], "lowest_complexes_found": [{"what": "the reactants' complex", "enthalpy_over_the_free_reactants_at_298_K_kJ_mol": {"ωB97M-V": -5.3, "PW6B95-D3(BJ)": -5.2, "PBE0-D3(BJ)": -5.5, "r²SCAN-D4": -5.3, "range": "0.3 kJ/mol, of values near zero", "signs": "agree"}, "entropy_at_298_K_J_mol_K": -100.4, "parting": ["C–H 1.10 Å, order 0.94"], "forming": ["C–H 3.22 Å, order 0.00"], "charge_on_the_first_reactants_atoms_e": 0.0, "spin_on_them": 0.02}]}], "rates": {"°C": [100, 200, 300, 400], "log10_rate_constant_cm3_per_molecule_and_s": {"ωB97M-V": [-18.5, -17.5, -16.8, -16.2], "PW6B95-D3(BJ)": [-17.0, -16.3, -15.8, -15.4], "PBE0-D3(BJ)": [-16.3, -15.8, -15.3, -15.0], "r²SCAN-D4": [-15.9, -15.4, -15.1, -14.7], "range": [2.6, 2.1, 1.7, 1.5]}, "ωB97M-V_log10_chance_per_collision": [-9.2, -8.3, -7.6, -7.1], "ωB97M-V_limited_at_300_°C_by": "a saddle", "ωB97M-V_tunnelling_factor_at_the_highest_saddle": [9.6, 3.7, 2.4, 1.9]}, "run_times": ["search over shapes, conformers and spins, with the learned potential OrbMol-v2, 2 runs (34 to 35 atoms): 324 to 506 s each on 16 vCPUs (AMD EPYC).", "ωB97X-D3(BJ) relaxations and vibrations, and single points in four functionals, in PySCF, 2 runs (34 to 35 atoms): 7,007 to 8,772 s each on 32 vCPUs (AMD EPYC).", "search over shapes, conformers and spins, with the learned potential OrbMol-v2, 2 runs (4 to 5 atoms): 9 to 13 s each on 4 vCPUs (AMD EPYC, Intel Xeon).", "ωB97X-D3(BJ) relaxations and vibrations, and single points in four functionals, in PySCF, 2 runs (4 to 5 atoms): 15 to 17 s each on 4 vCPUs (AMD EPYC).", "search for a reaction's path, with the learned potential OrbMol-v2, 2 runs (39 atoms): 1,952 to 2,412 s each on 16 vCPUs (AMD EPYC).", "ωB97X-D3(BJ) saddle search and vibrations, and single points in four functionals, in PySCF (39 atoms): 15,615 s on 32 vCPUs (Intel Xeon).", "ωB97X-D3(BJ) relaxation of a complex, its vibrations, and single points in four functionals, in PySCF (39 atoms): 24,045 s on 32 vCPUs (Intel Xeon)."]}